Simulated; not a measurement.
{"series": "Local modes of S on a site of Ge paired with another defect, in germanium", "what_changes": "the partner, with the pair's charge", "about": "These values are gathered from the members' own records, and the series may have further members that aren't given here. A pair of members is compared in the methods that have both. The methods disagree on it if two put it in opposite orders, each by more than any stated margin, and it's otherwise too close to tell if one is within that margin. Signs are counted likewise. A percentage is null where the mean size is within the margin. Agreement between methods doesn't show that they're right.", "quantities": [{"quantity": "the harmonic wavenumber of the highest local vibrational mode of the defect's light atoms and their neighbours, in cm⁻¹", "methods_and_checks": ["Plane-wave PAW DFT in VASP, by finite displacements, in cells of 64 to 224 sites. Each method relaxes the defect itself, on one fixed lattice. A mode counts as local only outside the host's phonon bands, so a defect with none may still vibrate faster than one whose mode lies in a gap between them. Another method's value is for the mode that is highest in r²SCAN, though it may not be that method's own highest. It's r²SCAN's value times their ratio, which may be from a smaller cell or fewer k-points. A small v is a vacancy. For modes of heavier atoms, r²SCAN passed a check against 45 measured lines in semiconductors, with none in an oxide. It found no mode for one. Its harmonic values of the rest were 2.0% off on average and 9% at worst, and its changes between defects in one host were 8% off, with the right sign in 269 of the 270 that were over 3%. HSE06 was about 2% off, and PBEsol and RPBE 3 to 4% too low."], "members": [{"member": "S_Ge–v_Ge(-2)", "note": "In r²SCAN no such mode was found. A small gap between its levels may soften it."}, {"member": "S_Ge–S_Ge(+2)", "note": "In r²SCAN it lies 3% above the host's phonon bands. The light atom with the largest share is S (32%), which is nearest to Ge at 2.38 Å and Ge at 2.38 Å.", "r²SCAN": 306.0, "HSE06": 320.0, "PBEsol": 302.0, "RPBE": 311.0}, {"member": "As_Ge–S_Ge(+1)", "note": "In r²SCAN it lies 5% above the host's phonon bands. The light atom with the largest share is S (65%), which is nearest to Ge at 2.38 Å and Ge at 2.38 Å.", "r²SCAN": 313.0, "HSE06": 321.0, "PBEsol": 293.0, "RPBE": 308.0}, {"member": "S_Ge–Sb_Ge(+1)", "note": "In r²SCAN it lies 3% above the host's phonon bands. The light atom with the largest share is S (52%), which is nearest to Ge at 2.39 Å and Ge at 2.39 Å.", "r²SCAN": 305.0, "HSE06": 314.0, "PBEsol": 296.0, "RPBE": 303.0}, {"member": "Bi_Ge–S_Ge(+1)", "note": "In r²SCAN no such mode was found."}, {"member": "Bi_Ge–S_Ge(-1)", "note": "In r²SCAN it lies 26% above the host's phonon bands. The light atom with the largest share is S (78%), which is nearest to Ge at 2.27 Å and Ge at 2.27 Å.", "r²SCAN": 374.0, "HSE06": 384.0, "PBEsol": 344.0, "RPBE": 358.0}], "agreement": {"margin": 10.0, "all methods": {"on_each_member's_sign": {"agree": 4, "disagree": 0}, "on_each_pair's_order": {"agree": 3, "disagree": 0, "too_close_to_tell": 3}}, "HSE06 against r²SCAN": {"on_each_member's_sign": {"agree": 4, "disagree": 0}, "on_each_pair's_order": {"agree": 3, "disagree": 0, "too_close_to_tell": 3}, "mean_difference": 10.2, "mean_absolute_difference_as_percent_of_the_mean_size": 3.2, "mean_absolute_difference_in_changes_between_members_as_percent_of_their_mean_size": 8.9}, "PBEsol against r²SCAN": {"on_each_member's_sign": {"agree": 4, "disagree": 0}, "on_each_pair's_order": {"agree": 3, "disagree": 0, "too_close_to_tell": 3}, "mean_difference": -15.8, "mean_absolute_difference_as_percent_of_the_mean_size": 4.9, "mean_absolute_difference_in_changes_between_members_as_percent_of_their_mean_size": 41.6}, "RPBE against r²SCAN": {"on_each_member's_sign": {"agree": 4, "disagree": 0}, "on_each_pair's_order": {"agree": 3, "disagree": 0, "too_close_to_tell": 3}, "mean_difference": -4.5, "mean_absolute_difference_as_percent_of_the_mean_size": 2.2, "mean_absolute_difference_in_changes_between_members_as_percent_of_their_mean_size": 30.8}}}]}